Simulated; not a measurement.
{"formula": "Eu2ThH8", "space_group": "Immm", "property": "altermagnetism and spin splitting", "method": {"name": "r²SCAN", "program": "dft", "known_error": "Its classing of a given order agreed with a second analysis for all 137 antiferromagnets in our tests, so it is as sure as the calculated order and structure."}, "notes": ["These values belong to the calculated collinear order, which may well not be the real one, and another order would have others.", "The values leave out spin–orbit coupling.", "The remaining notes are on the crystal's structure and ground state.", "r²SCAN can make the volume of a compound of divalent Eu 5% too small.", "r²SCAN puts europium's filled 4f states too high, so the real gap may be much wider than r²SCAN's.", "The ground state's two gaps alone don't show whether spin–orbit coupling has inverted the bands.", "r²SCAN can choose the wrong magnetic order, or give one to a crystal that really has none."], "structure": {"cell": {"a": 3.768, "b": 5.744, "c": 11.507}, "sites": [["Eu", "4i", 0, 0, 0.3223], ["Th", "2a", 0, 0, 0], ["H", "4h", 0, 0.2345, 0.5], ["H", "4j", 0.5, 0, 0.1443], ["H", "8l", 0, 0.2599, 0.1522]], "relaxed_in": "r²SCAN", "starting_structure": "a guess, made by putting other elements into another crystal's structure, and relaxing or resizing it with learned potentials"}, "values": {"is_altermagnet": false, "largest_spin_moment_within_a_sphere_μB": 6.57}, "ground_state": {"method": "r²SCAN", "program": "dft", "energy_above_hull_meV_per_atom": 0, "magnetic_order": "antiferromagnetic"}, "notes_on_the_results": {"notes": ["In the calculated order, spins are parallel out to 3.82 Å, and opposed in all of the Eu–Eu pairs at 4.09 Å and in all at 5.56 Å. The real crystal's pattern can be another.", "It isn't an altermagnet, since a translation takes one spin's atoms to the other's, which makes the two spins' bands the same at every k-point. None of the orders that were searched is one."]}}